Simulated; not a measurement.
{"series": "Diffusion of the N interstitial along grain boundaries of ZrN (rock salt)", "what_changes": "the boundary", "about": "These values are gathered from the members' own records, and the series may have further members that aren't given here. A pair of members is compared in the methods that have both. The methods disagree on it if two put it in opposite orders, each by more than any stated margin, and it's otherwise too close to tell if one is within that margin. Signs are counted likewise. A percentage is null where the mean size is within the margin. Agreement between methods doesn't show that they're right.", "quantities": [{"quantity": "migration barrier in the easiest direction, in eV", "methods_and_checks": ["r²SCAN forms and saddles in the DFT code, from a learned potential's search, with the other methods as single points on those structures, scaled to their own lattices. They're at 0 K, with one defect in a small periodic cell. Each migration barrier counts from the lowest state in its own cell, so a boundary that binds the mover can have a higher one than the crystal and still carry more. A migration barrier leaves out the cost of forming the defect. No antisites were sought. Too few measurements could be compared to pass or fail our migration barriers in conducting compounds. The mean error of r²SCAN was 1.56 eV for 3 loosely measured activation energies of guests in films of TiN (205% of their size, with all of ours too high). Such measurements disagree widely, and a film may have open gaps between its grains."], "members": [{"member": "Σ5 (210)[001] symmetric tilt boundary", "r²SCAN": 0.42, "PBEsol": 0.48, "RPBE": 0.46}, {"member": "Σ5 (310)[001] symmetric tilt boundary", "note": "For the N interstitial, at the boundary: in r²SCAN, the cell without the defect is magnetic, which may be an artefact.", "r²SCAN": 2.1, "PBEsol": 2.16, "RPBE": 1.9}], "agreement": {"margin": 0.05, "all methods": {"on_each_member's_sign": {"agree": 2, "disagree": 0}, "on_each_pair's_order": {"agree": 1, "disagree": 0}}, "PBEsol against r²SCAN": {"on_each_member's_sign": {"agree": 2, "disagree": 0}, "on_each_pair's_order": {"agree": 1, "disagree": 0}, "mean_difference": 0.06, "mean_absolute_difference_as_percent_of_the_mean_size": 4.8, "mean_absolute_difference_in_changes_between_members_as_percent_of_their_mean_size": 0.0}, "RPBE against r²SCAN": {"on_each_member's_sign": {"agree": 2, "disagree": 0}, "on_each_pair's_order": {"agree": 1, "disagree": 0}, "mean_difference": -0.08, "mean_absolute_difference_as_percent_of_the_mean_size": 9.5, "mean_absolute_difference_in_changes_between_members_as_percent_of_their_mean_size": 14.3}}}, {"quantity": "segregation energy of the lowest state, in eV (negative where it's bound)", "methods_and_checks": ["r²SCAN forms and saddles in the DFT code, from a learned potential's search, with the other methods as single points on those structures, scaled to their own lattices. They're at 0 K, with one defect in a small periodic cell. Each migration barrier counts from the lowest state in its own cell, so a boundary that binds the mover can have a higher one than the crystal and still carry more. A migration barrier leaves out the cost of forming the defect. No antisites were sought. Too few measurements could be compared to pass or fail our migration barriers in conducting compounds. The mean error of r²SCAN was 1.56 eV for 3 loosely measured activation energies of guests in films of TiN (205% of their size, with all of ours too high). Such measurements disagree widely, and a film may have open gaps between its grains."], "members": [{"member": "Σ5 (210)[001] symmetric tilt boundary", "r²SCAN": -3.59, "PBEsol": -3.6, "RPBE": -3.31}, {"member": "Σ5 (310)[001] symmetric tilt boundary", "note": "For the N interstitial, at the boundary: in r²SCAN, the cell without the defect is magnetic, which may be an artefact.", "r²SCAN": -3.62, "PBEsol": -3.65, "RPBE": -3.4}], "agreement": {"margin": 0.05, "all methods": {"on_each_member's_sign": {"agree": 2, "disagree": 0}, "on_each_pair's_order": {"agree": 0, "disagree": 0, "too_close_to_tell": 1}}, "PBEsol against r²SCAN": {"on_each_member's_sign": {"agree": 2, "disagree": 0}, "on_each_pair's_order": {"agree": 0, "disagree": 0, "too_close_to_tell": 1}, "mean_difference": -0.02, "mean_absolute_difference_as_percent_of_the_mean_size": 0.6, "mean_absolute_difference_in_changes_between_members_as_percent_of_their_mean_size": null}, "RPBE against r²SCAN": {"on_each_member's_sign": {"agree": 2, "disagree": 0}, "on_each_pair's_order": {"agree": 0, "disagree": 0, "too_close_to_tell": 1}, "mean_difference": 0.25, "mean_absolute_difference_as_percent_of_the_mean_size": 6.9, "mean_absolute_difference_in_changes_between_members_as_percent_of_their_mean_size": null}}}, {"quantity": "migration barrier in the easiest direction less the perfect crystal's, in eV", "methods_and_checks": ["r²SCAN forms and saddles in the DFT code, from a learned potential's search, with the other methods as single points on those structures, scaled to their own lattices. They're at 0 K, with one defect in a small periodic cell. Each migration barrier counts from the lowest state in its own cell, so a boundary that binds the mover can have a higher one than the crystal and still carry more. A migration barrier leaves out the cost of forming the defect. No antisites were sought. Too few measurements could be compared to pass or fail our migration barriers in conducting compounds. The mean error of r²SCAN was 1.56 eV for 3 loosely measured activation energies of guests in films of TiN (205% of their size, with all of ours too high). Such measurements disagree widely, and a film may have open gaps between its grains."], "members": [{"member": "Σ5 (210)[001] symmetric tilt boundary", "r²SCAN": -1.02, "PBEsol": -0.62, "RPBE": -0.78}, {"member": "Σ5 (310)[001] symmetric tilt boundary", "note": "For the N interstitial, at the boundary: in r²SCAN, the cell without the defect is magnetic, which may be an artefact.", "r²SCAN": 0.65, "PBEsol": 1.06, "RPBE": 0.66}], "agreement": {"margin": 0.05, "all methods": {"on_each_member's_sign": {"agree": 2, "disagree": 0}, "on_each_pair's_order": {"agree": 1, "disagree": 0}}, "PBEsol against r²SCAN": {"on_each_member's_sign": {"agree": 2, "disagree": 0}, "on_each_pair's_order": {"agree": 1, "disagree": 0}, "mean_difference": 0.405, "mean_absolute_difference_as_percent_of_the_mean_size": 48.5, "mean_absolute_difference_in_changes_between_members_as_percent_of_their_mean_size": 0.6}, "RPBE against r²SCAN": {"on_each_member's_sign": {"agree": 2, "disagree": 0}, "on_each_pair's_order": {"agree": 1, "disagree": 0}, "mean_difference": 0.125, "mean_absolute_difference_as_percent_of_the_mean_size": 15.0, "mean_absolute_difference_in_changes_between_members_as_percent_of_their_mean_size": 13.8}}}, {"quantity": "activation energy of that mover's dilute flux in the easiest direction less the perfect crystal's, in eV (with the segregation energy counted)", "methods_and_checks": ["r²SCAN forms and saddles in the DFT code, from a learned potential's search, with the other methods as single points on those structures, scaled to their own lattices. They're at 0 K, with one defect in a small periodic cell. Each migration barrier counts from the lowest state in its own cell, so a boundary that binds the mover can have a higher one than the crystal and still carry more. A migration barrier leaves out the cost of forming the defect. No antisites were sought. Too few measurements could be compared to pass or fail our migration barriers in conducting compounds. The mean error of r²SCAN was 1.56 eV for 3 loosely measured activation energies of guests in films of TiN (205% of their size, with all of ours too high). Such measurements disagree widely, and a film may have open gaps between its grains."], "members": [{"member": "Σ5 (210)[001] symmetric tilt boundary", "r²SCAN": -4.61, "PBEsol": -4.22, "RPBE": -4.08}, {"member": "Σ5 (310)[001] symmetric tilt boundary", "note": "For the N interstitial, at the boundary: in r²SCAN, the cell without the defect is magnetic, which may be an artefact.", "r²SCAN": -2.96, "PBEsol": -2.59, "RPBE": -2.74}], "agreement": {"margin": 0.05, "all methods": {"on_each_member's_sign": {"agree": 2, "disagree": 0}, "on_each_pair's_order": {"agree": 1, "disagree": 0}}, "PBEsol against r²SCAN": {"on_each_member's_sign": {"agree": 2, "disagree": 0}, "on_each_pair's_order": {"agree": 1, "disagree": 0}, "mean_difference": 0.38, "mean_absolute_difference_as_percent_of_the_mean_size": 10.0, "mean_absolute_difference_in_changes_between_members_as_percent_of_their_mean_size": 1.2}, "RPBE against r²SCAN": {"on_each_member's_sign": {"agree": 2, "disagree": 0}, "on_each_pair's_order": {"agree": 1, "disagree": 0}, "mean_difference": 0.375, "mean_absolute_difference_as_percent_of_the_mean_size": 9.9, "mean_absolute_difference_in_changes_between_members_as_percent_of_their_mean_size": 18.8}}}]}